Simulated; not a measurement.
{"formula": "La5RuTe2", "space_group": "Pbam", "property": "plasma frequency and Fermi velocity", "method": {"name": "r²SCAN+rVV10", "program": "The DFT code and BoltzTraP2 26.3.1", "known_error": "In our tests on 28 metals, its plasma frequencies missed the measured ones by 13% in the median and were mostly too high, most of all in the magnets Fe and FeSn, at 1.7 and 2.6 times the measured."}, "notes": ["BoltzTraP2 interpolated the bands from 540 irreducible k-points. The sums over the Fermi surface are at 300 K, without spin–orbit coupling. The plasma frequency is Drude's, unscreened. All electrons are taken to have one mean free path λ, which isn't calculated. Correlations that make electrons heavier are left out."], "structure": {"cell": {"a": 8.271, "b": 12.759, "c": 4.646}, "sites": [["La", "2a", 0, 0, 0], ["La", "4g", 0.1214, 0.307, 0], ["La", "4h", 0.2014, 0.559, 0.5], ["Ru", "2c", 0, 0.5, 0], ["Te", "4h", 0.0895, 0.8232, 0.5]], "relaxed_in": "r²SCAN+rVV10", "starting_structure": "a guess, made by putting other elements into another crystal's structure, and relaxing or resizing it with learned potentials"}, "values": {"plasma_frequency_eV": 1.98, "rms_fermi_velocity_1e5_m_per_s": 2.71, "resistivity_times_mean_free_path_1e-16_ohm_m2": 35.8, "lowest_plasma_frequency_eV": 1.56, "highest_plasma_frequency_eV": 2.42, "resistivity_times_mean_free_path_along_best_axis_1e-16_ohm_m2": 24.4, "resistivity_times_mean_free_path_along_worst_axis_1e-16_ohm_m2": 56.1}, "ground_state": {"method": "r²SCAN+rVV10", "program": "dft", "energy_above_hull_meV_per_atom": 0, "magnetic_order": "none"}, "notes_on_the_results": {"notes": ["The plasma frequency is 2.42 eV along c, 1.86 along a and 1.56 along b, with a root mean square of 1.98. On their own k-mesh, these sums have 0.63 states per eV and atom at the Fermi level.", "The resistivity times λ is 24.4 × 10⁻¹⁶ Ω m² along c, 40.2 along a and 56.1 along b, with a harmonic mean of 35.8."]}, "run_times": {"this_property": ["r²SCAN+rVV10 single point with band energies, 7 runs (16 atoms, 135 k-points): from 22 s (bands at 40 k-points) to 84 s (bands at 320 k-points) on 16 vCPUs, summing to 6.1 min.", "BoltzTraP2, band interpolation and Boltzmann transport, 4 runs (16 atoms, 14 bands): from 2 s (40 irreducible k-points) to 5 s (540 irreducible k-points) on 4 vCPUs (AMD EPYC), summing to 13 s.", "Together these used 98 vCPU-minutes."]}}